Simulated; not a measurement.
{"formula": "Zn4B6O12Te", "space_group": "I-43m", "property": "surface energy and band edges", "of": {"face": "(3 2 1)", "terminations": ["2 O (out of 3 O), with B (out of ZnB2Te) at 0.30 Å and ZnO at 0.59 Å beneath it as cut", "ZnBTe (out of ZnB2Te), with O (out of 3 O) at 0.32 Å and B2O3 at 0.56 Å beneath it as cut"]}, "method": {"name": "r²SCAN on a slab", "program": "dft"}, "notes": ["The cut isn't flat, but goes round some atoms.", "The cut breaks 5.3 B–O (1.48 Å), 4.4 Zn–O (1.96 Å) and 1.8 Zn–Te (2.51 Å) bonds per nm², besides 1.8 Zn–O (2.69 Å) contacts, for the two new faces together.", "The slab's two sides differ, so its energy and stress are their means, and any pair of numbers is in the order of the terminations.", "The slab is bare and stoichiometric. A learned potential (PET-OMat) chose its cut.", "The values leave out spin–orbit coupling.", "The remaining notes are on the crystal's structure and ground state.", "The gap in r²SCAN is typically 20 to 30% too narrow, by our tests.", "With spin–orbit coupling a gap in r²SCAN is usually too narrow, so it needn't be nearer the real one than the gap without."], "caution": "Some of these results are doubtful; see the notes after them.", "structure": {"cell": {"a": 7.751}, "sites": [["Zn", "8c", 0.1872, 0.1872, 0.1872], ["B", "12d", 0.25, 0.5, 0], ["O", "24g", 0.145, 0.145, 0.4334], ["Te", "2a", 0, 0, 0]], "relaxed_in": "r²SCAN", "starting_structure": "a guess, made by putting other elements into another crystal's structure, and relaxing or resizing it with learned potentials", "slab": {"atoms": 184, "thickness_A": 16.6, "surface_cell": {"a": 6.71, "b": 16.89, "gamma": 97.6}}}, "values": {"mean_surface_energy_J_per_m2": null, "ionisation_energy_eV": null, "electron_affinity_eV": null}, "ground_state": {"method": "r²SCAN", "program": "dft", "energy_above_hull_meV_per_atom": 1, "magnetic_order": "none"}, "notes_on_the_results": {"notes": ["As cut, the slab has an electric field inside, from a polar cut or from charge that passes between its sides, and it wasn't relaxed. Another termination of this face needn't have one. Such a field tilts a slab's levels, and makes its energy depend on its thickness. So its figures are unreliable, and none is given as a value."], "on_the_method": {"known_error": "None applies, since it gives no value."}}, "run_times": {"this_property": ["The learned potential PET-OMat, first guess at the structure, which DFT may not use (23 atoms): 14 s on 4 vCPUs (Intel Xeon).", "The learned potential PET-OMat, screening and relaxations of candidate slabs, 5 runs: from 2.2 min (at most 128 atoms, 1 face) to 8.4 min (at most 200 atoms, 2 faces) on 16 vCPUs (AMD EPYC), summing to 25 min.", "r²SCAN single point, 18 runs: from 14 s (69 atoms, 9 k-points, cell with vacuum) to 8.7 min (184 atoms, 36 k-points, cell with vacuum) on 16 vCPUs, summing to 45 min.", "r²SCAN single point, 8 runs: from 11 s (23 atoms, 45 k-points) to 45 s (46 atoms, 9 k-points, cell with vacuum) on 4 vCPUs (AMD EPYC), summing to 3.3 min.", "r²SCAN relaxation in a fixed cell, 4 runs (9 k-points, cell with vacuum): from 19 s (46 atoms, 8 steps) to 45 s (115 atoms, 7 steps) on 16 vCPUs (AMD EPYC), summing to 2.2 min.", "r²SCAN single point with band energies, 2 runs (9 k-points, cell with vacuum): 64 s (69 atoms, bands at 20 k-points) and 65 s (115 atoms, bands at 16 k-points) on 16 vCPUs.", "r²SCAN single point with band energies (23 atoms, 3×3×3 k-mesh, bands at 1 k-point): 6 s on 4 vCPUs (AMD EPYC).", "HSE06 single point with band energies (23 atoms, 3×3×3 k-mesh, bands at 2 k-points): 30 s on 16 vCPUs (Intel Xeon).", "HSE06 single point, 2 runs (4 k-points, cell with vacuum): 31 s (46 atoms) and 54 s (69 atoms) on 16 vCPUs (AMD EPYC).", "Together these used 21 vCPU-hours.", "These runs were for 7 cuts of its faces together."]}}